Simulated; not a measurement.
{"formula": "Ba2InTe4", "space_group": "P-1", "property": "band gap", "method": {"name": "HSE06, without phonons or spin–orbit coupling, but for the values that name the coupling", "program": "dft", "known_error": "In our tests on 150 semiconductors to which it gave 1 to 4 eV, HSE06 missed the measured gap by 0.3 eV on average, and was up to about 1 eV too narrow in ionic ones."}, "notes": ["The change that spin–orbit coupling makes to the gap is from HSE06 made self-consistent with it.", "In our tests on 16 gaps under 4 eV, HSE06 with the coupling was 0.2 eV narrower than measured on average, and it can be 1 eV narrower in an ionic crystal.", "Coordinates of k are in the reciprocal axes of the conventional cell."], "values": {"band_gap_eV": 1.17, "gap_type": "indirect, but nearly direct", "valence_top_at": "zone-boundary point k = (0.5, 0, −0.5)", "conduction_bottom_at": "zone-boundary point k = (0.5, 0, 0)", "least_direct_gap_eV": 1.18, "least_direct_gap_at": "zone-boundary point k = (0.5, 0, 0)", "band_gap_with_spin_orbit_eV": 1.09, "gap_type_with_spin_orbit": "direct, or nearly so", "least_direct_gap_with_spin_orbit_eV": 1.09}, "structure": {"cell": {"a": 6.916, "b": 11.169, "c": 14.346, "alpha": 104.55, "beta": 90.18, "gamma": 91.07}, "sites": [["Ba", "2i", 0.2407, 0.0781, 0.3753], ["Ba", "2i", 0.2533, 0.4411, 0.1119], ["Ba", "2i", 0.2575, 0.6207, 0.4773], ["Ba", "2i", 0.2556, 0.8919, 0.8496], ["In", "2i", 0.146, 0.8026, 0.1056], ["In", "2i", 0.3405, 0.2037, 0.6975], ["Te", "2i", 0.0487, 0.3558, 0.3117], ["Te", "2i", 0.2388, 0.3339, 0.5676], ["Te", "2i", 0.2443, 0.0446, 0.1133], ["Te", "2i", 0.246, 0.6227, 0.9432], ["Te", "2i", 0.2592, 0.2187, 0.8898], ["Te", "2i", 0.2609, 0.9536, 0.6042], ["Te", "2i", 0.2526, 0.7476, 0.2803], ["Te", "2i", 0.4514, 0.3561, 0.3088]], "relaxed_in": "r²SCAN+rVV10", "starting_structure": "a guess, made by putting other elements into another crystal's structure, and relaxing or resizing it with learned potentials"}, "ground_state": {"method": "r²SCAN+rVV10", "program": "dft", "energy_above_hull_meV_per_atom": 17, "band_gap_eV": 0.76, "band_gap_with_spin_orbit_eV": 0.71, "magnetic_order": "none"}, "notes_on_the_results": {"notes": ["At their nearest, the two edges' k-points lie 0.23 Å⁻¹ apart."]}, "run_times": {"this_property": ["HSE06 single point with band energies, 2 runs (28 atoms, 6 k-points): 43 s (bands at 7 k-points) and 72 s (bands at 3 k-points) on 32 vCPUs.", "HSE06+SOC single point with band energies (28 atoms, 6 k-points, bands at 3 k-points): 10 min on 32 vCPUs (Intel Xeon).", "Together these used 6.6 vCPU-hours."]}}